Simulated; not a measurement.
{"formula": "Cs2EuP4O12", "space_group": "I-4", "property": "effective masses", "method": {"name": "r²SCAN without spin–orbit coupling or phonons, as the bare bands' conductivity masses, averaged over each edge's carriers at 300 K", "program": "The DFT code and BoltzTraP2 26.3.1", "known_error": "We have no test on magnets or on bands as narrow as its holes', whose masses depend strongly on the functional, and whose real carriers often hop as small polarons."}, "notes": ["A carrier's mass is the harmonic mean over directions.", "The distance to the next band is the least at one k-point, among the states within 0.1 eV of the edge.", "A density-of-states mass is that of one band with both spins which would hold as many carriers.", "Spin–orbit coupling on its heavy atoms can change the masses markedly.", "The moments are held in their order, which a real crystal may have lost at 300 K. Another order, even of nearly the same energy, can halve or double a heavy mass.", "Values are capped at 50 mₑ. A heavier mass is only rough, and the interpolation's noise can make it far too light.", "r²SCAN puts europium's filled 4f states too high, so the holes here may be theirs where a real crystal's aren't.", "The remaining notes are on the crystal's structure and ground state.", "r²SCAN can make the volume of a compound of divalent Eu 5% too small.", "r²SCAN puts europium's filled 4f states too high, so the real gap may be much wider than r²SCAN's.", "r²SCAN can choose the wrong magnetic order, or give one to a crystal that really has none."], "caution": "Some of these results are doubtful; see the notes after them.", "structure": {"cell": {"a": 7.819, "c": 10.532}, "sites": [["Cs", "4e", 0, 0, 0.1742], ["Eu", "2c", 0, 0.5, 0.25], ["P", "8g", 0.1594, 0.205, 0.5245], ["O", "8g", 0.0397, 0.8147, 0.5659], ["O", "8g", 0.1413, 0.6804, 0.0565], ["O", "8g", 0.183, 0.7406, 0.3561]], "relaxed_in": "r²SCAN", "starting_structure": "a guess, made by putting other elements into another crystal's structure, and relaxing or resizing it with learned potentials"}, "values": {"electron_mass_mₑ": 0.52, "electron_masses_by_direction_mₑ": {"in the ab plane": 0.51, "along c": 0.55}, "electron_density_of_states_mass_mₑ": 0.34, "effective_density_of_conduction_states_at_300_K_per_cm3": 5e+18, "conduction_bottom_at": "Γ", "distance_to_the_next_conduction_band_of_its_spin_eV": 1.06, "distance_to_the_conduction_bottom_of_the_other_spin_eV": 0.07, "hole_mass_mₑ": "over 50", "hole_masses_by_direction_mₑ": {"in the ab plane": "over 50", "along c": "over 50"}, "hole_density_of_states_mass_mₑ": 26, "effective_density_of_valence_states_at_300_K_per_cm3": 3.4e+21, "valence_top_at": "Γ", "distance_to_the_next_valence_band_of_its_spin_eV": 0.02, "distance_to_the_valence_top_of_the_other_spin_eV": "over 3"}, "ground_state": {"method": "r²SCAN", "program": "dft", "energy_above_hull_meV_per_atom": 18, "magnetic_order": "ferromagnetic", "kind_of_order_is_decided_in_this_method": false}, "notes_on_the_results": {"notes": ["Holes, whose edge lies at Γ: 790 mₑ in the ab plane and 440 along c, with a harmonic mean of 620. Their density-of-states mass, that of one band with both spins which would hold as many carriers as all their valleys do, is 26.4 mₑ. At the edge's own wavevector, the next band of its spin lies 0.05 eV lower. Among the states within 0.1 eV of the edge, that vertical distance falls to about 0.02 eV. The other spin's edge lies about 5.37 eV lower.", "The gap of these bands, 1.04 eV, is well under HSE06's, 3.18, so their edges may be other states than the real ones, or have other shapes.", "The remaining notes are on the crystal's structure and ground state.", "The magnetic order is undecided, since the lowest states are too close to rank with confidence. The spins lie 7.6 Å or more apart and hardly couple, so they would be paramagnetic at all but the lowest temperatures."]}, "run_times": {"this_property": ["r²SCAN single point with band energies, 5 runs (19 atoms, 128 k-points, spin-polarised): from 33 s (bands at 62 k-points) to 83 s (bands at 320 k-points) on 16 vCPUs, summing to 4.6 min.", "BoltzTraP2, band interpolation and Boltzmann transport (19 atoms, 9 bands, 141 irreducible k-points): 6 s on 4 vCPUs (AMD EPYC).", "Together these used 74 vCPU-minutes."]}}